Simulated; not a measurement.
{"formula": "NiHf2S4", "space_group": "Cm", "property": "orbital make-up of the electronic states", "method": {"name": "r²SCAN, with Löwdin's projections of the states", "program": "our DFT code", "known_error": "In our tests on 61 crystals, our DFT code and VASP agreed within 0.05 eV on a centre and 1 point on a share nine times in ten, but another choice of orbitals often changes a share by 10 to 60% of itself, and typically moves a centre by 0.1 eV, or by 0.3 for an early metal's d and 0.7 for a metal's p."}, "notes": ["Our DFT code projects the states on free atoms' orbitals, made orthogonal by Löwdin's method, and our own script averages over energy, so counts and shares are approximate.", "A shell's centre is the mean energy of the middle 80% of its filled states, over all its element's atoms, and its marks are the means around their 10% and 90% points. Its count includes its share of the bonds, so a formally empty shell has one too.", "Energies are from the valence-band top, and states are counted down to −12 eV, or −17 for Hf 5d and S 3p. A shell may have gaps between its marks, so its centre is a mean and needn't be a level. Weight in a distant band can pull a mark far out, and the centre too.", "The shares of the highest filled and the lowest empty state are means over any states that are degenerate with them. Those within 0.3 eV can differ, since a flatter band nearby can outweigh that state.", "The rest of the states lies in shells that aren't named, such as most elements' outer s, or in no orbital, as between the atoms. Most metals' empty p shells aren't projected on, so their neighbours' counts and shares take in part of that weight.", "These states are calculated without spin–orbit coupling, which would split Hf 5d."], "caution": "The crystal's structure or ground state is in some doubt; see the notes after the results.", "values": {"filled_shells": {"Ni 3d": {"electrons_per_atom": 8.9, "centre_eV": -1.84, "lower_mark_eV": -4.6, "upper_mark_eV": -0.8}, "Hf 5d": {"electrons_per_atom": 2.8, "centre_eV": null, "lower_mark_eV": null, "upper_mark_eV": -1.4}, "S 3p": {"electrons_per_atom": 4.6, "centre_eV": -4.43, "lower_mark_eV": -6.4, "upper_mark_eV": -2.2}}, "shares_within_0.3_eV_of_the_valence_band_top_percent": {"Ni 3d": 57, "S 3p": 31, "Hf 5d": 9, "the rest": 3}, "shares_within_0.3_eV_of_the_conduction_band_bottom_percent": {"Hf 5d": 56, "Ni 3d": 19, "S 3p": 18, "the rest": 7}, "shares_of_the_highest_filled_state_percent": {"Ni 3d": 56, "S 3p": 39, "Hf 5d": 3, "the rest": 2}, "shares_of_the_lowest_empty_state_percent": {"Hf 5d": 52, "Ni 3d": 25, "S 3p": 17, "the rest": 6}}, "structure": {"cell": {"a": 13.202, "b": 3.657, "c": 6.251, "beta": 118.33}, "sites": [["Ni", "2a", 0, 0, 0], ["Hf", "2a", 0.1776, 0, 0.5025], ["Hf", "2a", 0.6718, 0, 0.0093], ["S", "2a", 0.0508, 0, 0.7089], ["S", "2a", 0.3012, 0, 0.2972], ["S", "2a", 0.5464, 0, 0.2173], ["S", "2a", 0.8017, 0, 0.798]], "relaxed_in": "r²SCAN", "starting_structure": "a guess, made by putting other elements into another crystal's structure, and relaxing or resizing it with learned potentials"}, "ground_state": {"method": "r²SCAN", "program": "our DFT code", "energy_above_hull_meV_per_atom": 13, "magnetic_order": "none"}, "notes_on_the_results": {"notes": ["Part of Hf 5d lies far down, among the s bands, which pull its lower mark down to −12.2 eV, and can pull its centre too, which comes out at −4.79 eV, so neither is given as a value.", "The remaining notes are on the crystal's structure and ground state.", "In r²SCAN, a gap as narrow as this crystal's is often half the real one, or less."]}, "run_times": {"this_property": ["Our DFT code, r²SCAN single point with density of states (7 atoms, 486 k-points, 2,560-point k-mesh for the density of states): 57 s on 16 vCPUs (AMD EPYC)."]}}